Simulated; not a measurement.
{"formula": "SrSc2Si3O10", "space_group": "P2_1/m", "property": "lattice thermal conductivity", "of": {"temperature_K": 300}, "method": {"name": "the phonons' Boltzmann equation with three-phonon, four-phonon and isotope scattering, and wave-like tunnelling between branches, on forces from r²SCAN", "program": "The DFT code, phono3py 4.13 and FourPhonon 1.3, with our own scripts for the force constants", "known_error": "In our test of r²SCAN near 300 K on 44 crystals that are bonded in three dimensions, it lay typically 13% above single crystals' measured values and 50% above polycrystals', and one in ten was off by a factor of 2."}, "notes": ["The crystal is taken as perfectly ordered, and any mixing of its elements on one kind of site, as in a solid solution, would usually lower the conductivity, and greatly if their masses differ widely.", "The conductivity is a mean over directions, for the perfect lattice as it is at 0 K, whether or not that survives to this temperature.", "The force constants were fitted to the forces in 70 randomly displaced supercells, with Born charges found by perturbation theory with r²SCAN.", "The strongest bonds set the cubic forces' share, which says little of a loosely held atom.", "The carriers' medians are weighted by the heat that each mode carries, and that of the free path needn't be the product of the other two. These medians follow whichever modes still carry the heat, so more scattering can raise them.", "Branches are counted from the lowest at each wavevector.", "The phonons' mesh has 147 wavevectors, and a listed mode's share of the heat is that of all its equivalent wavevectors together. The modes nearest Γ also stand for the longer waves that the mesh misses, so their shares, and those of the lowest frequencies, depend on the mesh.", "Tunnelling between branches is in the conductivity, and is left out of the shares of the heat and of the medians.", "An element's sites are numbered in the order in which the structure lists them.", "Wavevectors q are in the reciprocal axes of the conventional cell.", "The remaining notes are on the crystal's structure and ground state.", "The gap in r²SCAN is typically 20 to 30% too narrow, by our tests."], "values": {"conductivity_W_per_m_K": 5.3, "conductivity_by_axis_W_per_m_K": {"a": 5.9, "b": 4.4, "c": 5.7}, "isotopically_pure_conductivity_W_per_m_K": 5.3, "conductivity_in_100_nm_grains_W_per_m_K": 3.8, "conductivity_by_axis_within_one_100_nm_grain_W_per_m_K": {"a": 4.1, "b": 3.4, "c": 3.9}, "frequency_below_which_heat_is_carried_in_100_nm_grains_cm-1": {"50%": 84, "90%": 306}, "percent_of_heat_by_the_lowest_three_branches_in_100_nm_grains": 54, "lattice_thermal_diffusivity_mm2_per_s": 2.3, "isochoric_heat_capacity_MJ_per_m3_K": 2.31, "heat_carriers": {"median_free_path_nm": 36, "median_speed_km_per_s": 3.4, "median_lifetime_ps": 11, "percent_of_heat_capacity_that_carries_half_the_heat": 0.73}, "frequency_below_which_heat_is_carried_cm-1": {"50%": 69, "90%": 233}, "percent_of_heat_by_frequency_cm-1": {"0 to 50": 25, "50 to 100": 47, "100 to 150": 8, "150 to 200": 7, "200 to 250": 4, "250 to 300": 2, "300 to 350": 2, "350 to 400": 1, "over 400": 4}, "percent_of_heat_by_branch": {"1": 22, "2": 29, "3": 15, "4": 5, "5": 3, "6": 1, "7 to 96": 25}, "modes_that_carry_the_most_heat": [{"branch": 2, "at": "q = (1/7, 0, 0)", "equivalent_wavevectors": 2, "frequency_cm-1": 40, "speed_km_per_s": 4.1, "lifetime_ps": 55, "percent_of_heat": 5.3}, {"branch": 3, "at": "q = (0, 0, 1/7)", "equivalent_wavevectors": 2, "frequency_cm-1": 59, "speed_km_per_s": 7.2, "lifetime_ps": 17, "percent_of_heat": 3.9}, {"branch": 2, "at": "q = (0, 0, 1/7)", "equivalent_wavevectors": 2, "frequency_cm-1": 32, "speed_km_per_s": 4.1, "lifetime_ps": 48, "percent_of_heat": 3.5}, {"branch": 1, "at": "q = (0, 0, 1/7)", "equivalent_wavevectors": 2, "frequency_cm-1": 28, "speed_km_per_s": 3.8, "lifetime_ps": 48, "percent_of_heat": 3.1}, {"branch": 2, "at": "q = (1/7, 1/3, 0)", "equivalent_wavevectors": 4, "frequency_cm-1": 51, "speed_km_per_s": 3.8, "lifetime_ps": 19, "percent_of_heat": 2.9}, {"branch": 2, "at": "q = (0, 1/3, 0)", "equivalent_wavevectors": 2, "frequency_cm-1": 43, "speed_km_per_s": 4.4, "lifetime_ps": 22, "percent_of_heat": 2.8}, {"branch": 3, "at": "q = (1/7, 0, −1/7)", "equivalent_wavevectors": 2, "frequency_cm-1": 80, "speed_km_per_s": 6.5, "lifetime_ps": 11, "percent_of_heat": 2.7}, {"branch": 2, "at": "q = (0, 1/3, 1/7)", "equivalent_wavevectors": 4, "frequency_cm-1": 51, "speed_km_per_s": 4.3, "lifetime_ps": 13, "percent_of_heat": 2.5}], "heat_capacity_weighted_anharmonic_linewidth_percent_of_frequency": 1.4, "cubic_forces_at_classical_thermal_displacements_percent_of_harmonic": 14, "four_phonon_percent_of_heat_carrying_phonons_scattering": 7, "tunnelling_percent_of_conductivity": 9}, "structure": {"cell": {"a": 5.24, "b": 11.729, "c": 6.527, "beta": 106.1}, "sites": [["Sr", "2e", 0.2415, 0.25, 0.0029], ["Sc", "4f", 0.1545, 0.6018, 0.6758], ["Si", "2e", 0.4213, 0.25, 0.5288], ["Si", "4f", 0.3034, 0.5524, 0.2006], ["O", "2e", 0.1241, 0.25, 0.3687], ["O", "2e", 0.6509, 0.25, 0.407], ["O", "4f", 0.1167, 0.5389, 0.3632], ["O", "4f", 0.1322, 0.614, 0.9846], ["O", "4f", 0.4481, 0.141, 0.6884], ["O", "4f", 0.4517, 0.0655, 0.1818]], "relaxed_in": "r²SCAN", "starting_structure": "a guess, made by putting other elements into another crystal's structure, and relaxing or resizing it with learned potentials"}, "ground_state": {"method": "r²SCAN", "program": "dft", "energy_above_hull_meV_per_atom": 0, "magnetic_order": "none"}, "notes_on_the_results": {"notes": ["The conductivity would be 7% higher without four-phonon scattering, and unchanged in the relaxation-time approximation.", "Our own correction for the longest sound waves, which phono3py's mesh samples poorly, gives 16% of the conductivity.", "The grains' walls are taken to scatter every phonon. The conductivity in grains includes 0.51 W/(m K) of tunnelling, which was calculated again with the walls' scattering added to the modes' widths. The values by axis within one grain include tunnelling.", "Tunnelling isn't calculated again for the mean values without four-phonon scattering and with one isotope of each element, but is held at 0.50 W/(m K).", "By the fitted force constants, the lowest optical mode at Γ is 93 cm⁻¹, with 46% of its kinetic energy on O (16% on O4 and 15% on O6), 27% on Sc and 19% on Si (19% on Si2); and the lowest mode of the waves that double the cell, at q = (0, 1/2, 0), is 47 cm⁻¹, with 39% of its kinetic energy on O, 22% on Sc, 20% on Si (14% on Si2) and 19% on Sr. A mode can be low because its atoms are heavy, so these shares needn't show which atom is held most loosely.", "A separate calculation of its harmonic spectrum, by frozen waves, found no imaginary mode at its own wavevectors."]}, "run_times": {"this_property": ["Drawing of randomly displaced supercells: 3 s on 4 vCPUs (AMD EPYC).", "r²SCAN single point, 70 runs: from 9 s (96 atoms, 3 k-points) to 37 s (160 atoms, 6 k-points) on 16 vCPUs (AMD EPYC), summing to 18 min.", "r²SCAN single point, 4 runs (96 atoms, 2 k-points): 21 to 22 s each on 4 vCPUs (AMD EPYC), summing to 86 s.", "r²SCAN DFPT permittivity and Born charges with their ground state (32 atoms, 24 k-points, further k-points of its own for the field's response): 22 s on 16 vCPUs (AMD EPYC).", "phono3py and FourPhonon, phonon Boltzmann transport with three-phonon scattering and randomly sampled four-phonon processes, after a fit of force constants to given forces (32 atoms, 147 three-phonon q-points): 13 min on 16 vCPUs (AMD EPYC).", "Together these used 8.5 vCPU-hours."]}}